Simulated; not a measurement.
{"material": "amorphous Mg₅₀Si₅₀ oxynitride with 12% N", "family": "silicate, aluminate and oxynitride glasses", "design": {"Al": 0, "Mg": 50, "Sr": 0, "La": 0, "Y": 0, "Sc": 0, "Ta": 0, "Ti": 0, "nitrogen": 12}, "nominal_atomic_percent": {"Mg": 20.7, "Si": 20.7, "O": 51.56, "N": 7.03}, "method": "One small cell of this glass, which a learned potential quenched from the melt. r²SCAN in the DFT code relaxed the atoms without spin, in a cell whose volume the potential had set, and HSE06 was run on the result. A gap lies between a cell's highest filled and lowest empty levels at Γ, so tail and defect states count. The formation energy is from the elements' crystals and O₂ and N₂ molecules, with no correction. The quench is many orders of magnitude faster than any real melt's, and the glass has no hydrogen or pores, so a deposited film may be denser or lighter. This composition may crystallise, unmix or lose nitrogen when it is really melted.", "check_against_measurements": "None of these values has been checked against measurements.", "atoms_in_the_cell": {"Mg": 17, "N": 6, "O": 42, "Si": 17}, "shows_crystalline_order": false, "formation_energy_ev_per_atom": -2.698, "r2scan_gap_ev": 3.568, "hse06_gap_ev": 4.493, "relaxation": {"converged": true, "steps": 6, "energy_change_ev": -0.064, "largest_force_left_ev_per_angstrom": 0.038}, "structure_from_the_learned_potential": {"cubic_cell_side_angstrom": 10.02, "positions_angstrom": {"Mg": [[0.834, 6.99, 8.213], [4.24, 4.437, 5.0], [0.762, 0.138, 3.649], [1.818, 5.939, 3.257], [7.241, 3.511, 1.262], [8.773, 8.979, 9.26], [7.969, 5.428, 3.394], [9.756, 5.44, 5.959], [8.243, 8.363, 5.755], [3.593, 6.414, 7.107], [2.881, 2.535, 2.642], [5.073, 8.637, 5.356], [3.43, 0.343, 7.168], [6.787, 6.5, 0.971], [1.112, 1.588, 9.482], [4.434, 2.34, 9.786], [2.047, 4.679, 0.485]], "N": [[6.909, 5.045, 7.349], [4.718, 6.431, 0.91], [6.476, 7.968, 6.729], [7.403, 7.316, 9.181], [2.755, 8.532, 0.836], [0.281, 2.144, 4.072]], "O": [[9.451, 1.107, 6.437], [7.915, 6.307, 5.224], [0.346, 8.053, 9.705], [4.873, 0.579, 5.784], [3.663, 2.196, 7.88], [8.787, 3.566, 5.999], [0.294, 4.933, 4.069], [2.768, 6.581, 8.938], [9.405, 5.728, 7.951], [5.085, 6.091, 5.606], [6.158, 3.054, 5.561], [1.54, 0.339, 7.975], [7.718, 4.891, 10.007], [9.459, 8.723, 7.319], [6.19, 4.852, 2.382], [1.25, 9.505, 5.562], [9.023, 1.067, 9.492], [4.761, 8.294, 8.91], [6.89, 9.877, 8.683], [5.875, 8.627, 3.653], [8.633, 3.754, 2.552], [2.903, 1.24, 0.423], [3.376, 8.322, 6.33], [2.529, 0.528, 2.809], [8.949, 9.06, 4.138], [1.333, 6.321, 1.406], [1.737, 3.511, 8.963], [7.318, 2.322, 7.787], [0.182, 8.823, 2.045], [3.238, 4.548, 6.765], [6.217, 1.254, 3.551], [4.908, 0.027, 1.583], [3.621, 5.163, 3.243], [6.455, 2.072, 0.153], [4.045, 2.635, 4.235], [7.563, 9.598, 1.91], [1.29, 6.82, 6.283], [2.118, 7.717, 3.914], [1.303, 2.912, 6.488], [3.979, 3.781, 1.112], [8.167, 7.058, 2.327], [1.292, 3.55, 1.992]], "Si": [[2.017, 8.023, 5.449], [7.46, 1.375, 9.095], [5.298, 1.798, 4.81], [6.561, 6.319, 6.217], [8.642, 8.561, 2.644], [6.105, 9.865, 2.685], [0.105, 3.538, 3.13], [7.929, 5.741, 8.655], [3.779, 7.415, 9.976], [2.518, 3.323, 7.526], [4.61, 5.104, 1.938], [7.267, 3.487, 6.707], [3.256, 0.016, 1.462], [0.406, 9.945, 6.928], [9.998, 2.434, 5.675], [6.328, 8.331, 8.38], [1.168, 7.893, 1.044]]}}, "structure_relaxed_by_dft": {"cubic_cell_side_angstrom": 10.02, "positions_angstrom": {"Mg": [[0.838, 6.981, 8.205], [4.235, 4.425, 4.996], [0.781, 0.129, 3.657], [1.827, 5.962, 3.256], [7.254, 3.504, 1.267], [8.772, 8.968, 9.249], [7.98, 5.439, 3.38], [9.724, 5.471, 5.948], [8.182, 8.404, 5.726], [3.625, 6.412, 7.131], [2.891, 2.54, 2.627], [5.043, 8.61, 5.334], [3.398, 0.356, 7.124], [6.798, 6.481, 0.977], [1.131, 1.603, 9.488], [4.428, 2.364, 9.778], [2.024, 4.681, 0.499]], "N": [[6.903, 5.052, 7.357], [4.723, 6.44, 0.908], [6.45, 7.955, 6.73], [7.41, 7.31, 9.194], [2.752, 8.537, 0.839], [0.298, 2.15, 4.072]], "O": [[9.435, 1.108, 6.427], [7.893, 6.32, 5.205], [0.342, 8.041, 9.688], [4.867, 0.564, 5.767], [3.646, 2.191, 7.858], [8.773, 3.574, 5.992], [0.306, 4.947, 4.07], [2.769, 6.584, 8.936], [9.404, 5.727, 7.948], [5.084, 6.086, 5.585], [6.141, 3.055, 5.575], [1.521, 0.337, 7.982], [7.74, 4.869, 10.006], [9.432, 8.725, 7.294], [6.186, 4.85, 2.375], [1.264, 9.516, 5.576], [9.013, 1.048, 9.493], [4.754, 8.291, 8.905], [6.895, 9.867, 8.689], [5.963, 8.628, 3.7], [8.644, 3.763, 2.556], [2.933, 1.244, 0.44], [3.365, 8.305, 6.341], [2.535, 0.525, 2.818], [8.976, 9.049, 4.13], [1.322, 6.334, 1.417], [1.746, 3.519, 8.972], [7.327, 2.31, 7.785], [0.196, 8.848, 2.027], [3.224, 4.557, 6.77], [6.229, 1.254, 3.562], [4.915, 10.018, 1.636], [3.613, 5.16, 3.243], [6.453, 2.069, 0.147], [4.043, 2.624, 4.24], [7.578, 9.593, 1.904], [1.269, 6.821, 6.278], [2.14, 7.726, 3.931], [1.287, 2.912, 6.502], [3.963, 3.794, 1.11], [8.195, 7.059, 2.314], [1.292, 3.546, 1.993]], "Si": [[2.004, 8.021, 5.461], [7.457, 1.365, 9.097], [5.301, 1.792, 4.806], [6.555, 6.311, 6.209], [8.66, 8.561, 2.633], [6.141, 9.855, 2.713], [0.114, 3.548, 3.135], [7.936, 5.728, 8.666], [3.775, 7.42, 9.98], [2.506, 3.328, 7.53], [4.607, 5.111, 1.936], [7.254, 3.486, 6.714], [3.272, 0.009, 1.476], [0.388, 9.947, 6.925], [9.987, 2.438, 5.67], [6.329, 8.317, 8.386], [1.163, 7.9, 1.029]]}}, "run_times": ["a learned potential's quench at 7 K/ps in LAMMPS, 4 melts to a run, 4 runs (401 atoms): 3,483 to 4,405 s each on 4 vCPUs (AMD EPYC, Intel Xeon).", "a learned potential's quench of 6 small cells in LAMMPS (82 atoms): 287 s on 4 vCPUs (AMD EPYC).", "r²SCAN relaxation, 6 runs (82 atoms): 17 to 128 s each on 16 vCPUs (AMD EPYC, Intel Xeon).", "r²SCAN single point, 6 runs (82 atoms): 5 to 15 s each on 16 vCPUs (AMD EPYC, Intel Xeon).", "HSE06 single point, 6 runs (82 atoms): 13 to 41 s each on 16 vCPUs (AMD EPYC, Intel Xeon)."]}